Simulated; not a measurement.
{"series": "Adsorption of the hydrides of Ge, As, Se and Br on a free monolayer of MoS₂", "what_changes": "the element", "about": "These values are gathered from the members' own records, and the series may have further members that aren't given here. A pair of members is compared in the methods that have both. The methods disagree on it if two put it in opposite orders, each by more than any stated margin, and it's otherwise too close to tell if one is within that margin. Signs are counted likewise. A percentage is null where the mean size is within the margin. Agreement between methods doesn't show that they're right.", "quantities": [{"quantity": "adsorption energy, in eV", "methods_and_checks": ["Plane-wave PAW DFT, with one adsorbate in a periodic slab's cell. A learned potential proposed the poses, r²SCAN+rVV10 relaxed the best, and the other functionals took its lowest structure, which they relaxed again on metals and left as it was elsewhere, so another form may be lower in them. Each value is for the lowest structure found in which the adsorbate stays whole, counted from the clean slab and the free adsorbate, and is negative for binding. A member that reacted in every start, or in effect in its lowest structure, is missing. Reactions weren't searched for and no barrier was calculated, so a member with no remark on a lower product may be only metastable too. Members can also differ in their cell, as each one's coverage shows, and unlike surfaces in their slab's thickness and in how fully they're ended."], "members": [{"member": "GeH4", "note": "0.7 per nm²; no bond to the surface; its class is unchecked against measurements", "r²SCAN+rVV10": -0.18, "rev-vdW-DF2": -0.19, "RPBE-D3": -0.22, "HSE06-D3": -0.32, "ωB97M-V": -0.23}, {"member": "AsH3", "note": "0.7 per nm²; no bond to the surface; its class is unchecked against measurements", "r²SCAN+rVV10": -0.19, "rev-vdW-DF2": -0.19, "RPBE-D3": -0.23, "HSE06-D3": -0.33, "ωB97M-V": -0.23}, {"member": "H2Se", "note": "0.7 per nm²; no bond to the surface; its class is unchecked against measurements", "r²SCAN+rVV10": -0.19, "rev-vdW-DF2": -0.19, "RPBE-D3": -0.22, "HSE06-D3": -0.31, "ωB97M-V": -0.21}, {"member": "HBr", "note": "0.7 per nm²; hydrogen-bonded; its class is unchecked against measurements", "r²SCAN+rVV10": -0.17, "rev-vdW-DF2": -0.18, "RPBE-D3": -0.21, "HSE06-D3": -0.28, "ωB97M-V": -0.18}], "agreement": {"margin": 0.05, "all methods": {"on_each_member's_sign": {"agree": 4, "disagree": 0}, "on_each_pair's_order": {"agree": 0, "disagree": 0, "too_close_to_tell": 6}}, "rev-vdW-DF2 against r²SCAN+rVV10": {"on_each_member's_sign": {"agree": 4, "disagree": 0}, "on_each_pair's_order": {"agree": 0, "disagree": 0, "too_close_to_tell": 6}, "mean_difference": -0.005, "mean_absolute_difference_as_percent_of_the_mean_size": 2.7, "mean_absolute_difference_in_changes_between_members_as_percent_of_their_mean_size": null}, "RPBE-D3 against r²SCAN+rVV10": {"on_each_member's_sign": {"agree": 4, "disagree": 0}, "on_each_pair's_order": {"agree": 0, "disagree": 0, "too_close_to_tell": 6}, "mean_difference": -0.0375, "mean_absolute_difference_as_percent_of_the_mean_size": 20.5, "mean_absolute_difference_in_changes_between_members_as_percent_of_their_mean_size": null}, "HSE06-D3 against r²SCAN+rVV10": {"on_each_member's_sign": {"agree": 4, "disagree": 0}, "on_each_pair's_order": {"agree": 0, "disagree": 0, "too_close_to_tell": 6}, "mean_difference": -0.128, "mean_absolute_difference_as_percent_of_the_mean_size": 69.9, "mean_absolute_difference_in_changes_between_members_as_percent_of_their_mean_size": null}, "ωB97M-V against r²SCAN+rVV10": {"on_each_member's_sign": {"agree": 4, "disagree": 0}, "on_each_pair's_order": {"agree": 0, "disagree": 0, "too_close_to_tell": 6}, "mean_difference": -0.03, "mean_absolute_difference_as_percent_of_the_mean_size": 16.4, "mean_absolute_difference_in_changes_between_members_as_percent_of_their_mean_size": null}}}]}